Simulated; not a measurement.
{"property": "migration barrier, by several methods", "host": "NaI", "host_structure": "rock-salt", "defect": "vacancy of Na", "charge": -1, "unpaired_electrons": 0, "definition": "One hop of an atom of Na into the fully charged vacancy, over the shortest distance between two sites of that element (in r²SCAN's perfect crystal, 4.57 Å), counted from the lower of its two ends. It had one elastic band, and no other path or form was sought, so it needn't be the barrier to long-range diffusion. That charge needn't be the stable one.", "in_every_method": "The structures are r²SCAN's, in fixed supercells on the host's r²SCAN lattice, and the other methods' values are at those. A method shares the doubts of those that it builds on. There is no zero-point, thermal or spin–orbit term, and the two functionals have no added dispersion term. The supercells have no spin polarisation. A charged cell has a uniform background, and no correction, which would nearly cancel in a barrier.", "check_against_measurements": "The measured barriers were in cubic halides, LiH, MgO and SrTiO₃, and all but one were under 1 eV, so they say little of other oxides, nitrides or higher charges, whose errors may be several times as large.", "methods": [{"method": "r²SCAN", "program": "dft", "how": "Plane-wave PAW DFT at 520 eV, in 216 sites. The structures were relaxed with Γ alone, and the value is from single points with one mean-value k-point.", "known_error": "It missed 18 measured barriers of vacancies in simple salts and oxides by 0.10 eV on average (at worst 0.34 too low).", "barrier_eV": 0.52, "energies_of_the_band's_images_as_relaxed_eV": [0.0, 0.12, 0.49, 0.52, 0.5, 0.12, 0.0]}, {"method": "HSE06", "program": "dft", "how": "r²SCAN's value, plus the change from r²SCAN to HSE06 in self-consistent single points, in 64 sites at 520 eV with one mean-value k-point.", "known_error": "It missed 18 measured barriers of vacancies in simple salts and oxides by 0.12 eV on average (at worst 0.38 too low).", "barrier_eV": 0.47}, {"method": "RPA+ on r²SCAN's orbitals", "program": "dft", "how": "r²SCAN's value, plus the change from r²SCAN to exact exchange with random-phase correlation and a local short-range correction, evaluated once on r²SCAN's orbitals. That is for the whole cell of 64 sites at 500 eV, without the cores' correlation, at the one k-point (½, ½, 0).", "known_error": "It missed 18 measured barriers of vacancies in simple salts and oxides by 0.09 eV on average (at worst 0.33 too low). Another k-point moved its change by up to 0.24 eV in a test with a small gap, and by 0.03 or less in four others.", "barrier_eV": 0.53, "each_run_with_its_scf": ["12.6 minutes on 32 vCPUs, with 16 GiB", "13.9 minutes on 32 vCPUs, with 16 GiB"]}, {"method": "RPA+ on HSE06's orbitals", "program": "dft", "how": "HSE06's value, plus the change from HSE06 to exact exchange with random-phase correlation and a local short-range correction, evaluated once on HSE06's orbitals. That is for the whole cell of 64 sites at 500 eV, without the cores' correlation, at the one k-point (½, ½, 0).", "known_error": "It missed 18 measured barriers of vacancies in simple salts and oxides by 0.09 eV on average (at worst 0.34 too low). Other k-points moved its change by up to 0.05 eV in five hops in Si and Ge.", "barrier_eV": 0.53, "each_run_with_its_scf": ["17.6 minutes on 32 vCPUs, with 25 GiB", "21.4 minutes on 32 vCPUs, with 25 GiB"]}, {"method": "CCSD(T) embedded in RPA+", "program": "dft", "how": "The value in RPA+ on HSE06's orbitals, plus the change when coupled cluster with singles, doubles and perturbative triples replaces it for 64 electrons on and around 1 Na and 7 I, in the same cell and at the same k-point. It keeps about 8 to 11 virtual natural orbitals for each occupied one, with an MP2 correction for more. The rest of the crystal stays in RPA+.", "known_error": "It missed 18 measured barriers of vacancies in simple salts and oxides by 0.09 eV on average (at worst 0.34 too low). A larger region or more virtual orbitals moved it by up to 0.03 eV in five simple closed-shell hops.", "barrier_eV": 0.53, "each_run_with_its_scf_and_rpa": ["75.2 minutes on 60 vCPUs, with 56 GiB", "59.3 minutes on 60 vCPUs, with 56 GiB"]}], "warnings_in_those_runs": {"datasets_by_core": "the datasets of I don't use the default core.", "correlation_precision": "With these settings, the correlated method runs partly below double precision."}, "structures": {"about": "r²SCAN's places in the smaller cell, in Å, of the atoms near the change, at the minimum and then at the saddle, where like atoms are paired by nearness. A star marks CCSD(T)'s region.", "unit_cell_ang": [[6.461, 0.0, 0.0], [0.0, 6.461, 0.0], [0.0, 0.0, 6.461]], "supercell_ang": [[12.921, 0.0, 0.0], [0.0, 12.921, 0.0], [0.0, 0.0, 12.921]], "atoms": ["Na* 0.00 0.00 0.00 → -1.56 0.77 1.56", "I* 0.14 0.00 3.17 → 0.39 -0.02 3.51", "I* -3.17 0.00 -0.15 → -3.51 -0.02 -0.39", "I* 0.07 3.24 -0.07 → -0.05 3.20 0.05", "I* -3.17 3.32 3.17 → -3.07 3.20 3.07", "I* 0.07 -3.24 -0.07 → 0.01 -3.27 -0.01", "I* 3.29 0.00 -0.08 → 3.26 -0.01 -0.04", "I* 0.08 0.00 -3.29 → 0.04 -0.01 -3.26"]}, "run_times": ["r²SCAN relaxation of the crystal, in the DFT code (8 atoms): 19 s on 16 vCPUs (AMD EPYC).", "r²SCAN relaxation, in the DFT code, 4 runs (63 to 215 atoms): 19 to 111 s each on 16 vCPUs (AMD EPYC).", "r²SCAN elastic band, in the DFT code, 2 runs (63 to 215 atoms): 77 to 355 s each on 32 vCPUs (AMD EPYC).", "r²SCAN single point, in the DFT code, 4 runs (63 to 215 atoms): 15 to 148 s each on 16 vCPUs (AMD EPYC).", "HSE06 single point, in the DFT code, 2 runs (63 atoms): 114 to 115 s each on 16 vCPUs (AMD EPYC).", "RPA+ single point on r²SCAN's orbitals, in the DFT code, 2 runs (63 atoms): 758 to 835 s each on 32 vCPUs (AMD EPYC).", "RPA+ single point on HSE06's orbitals, in the DFT code, 2 runs (63 atoms): 1,057 to 1,284 s each on 32 vCPUs (AMD EPYC).", "CCSD(T) within RPA+ single point on HSE06's orbitals, in the DFT code, 2 runs (63 atoms): 3,560 to 4,515 s each on 60 vCPUs (Intel Xeon)."]}